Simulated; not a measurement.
{"property": "nucleation of a metal on a surface: a small cluster, flat against heaped", "metal": "Ru", "atoms": 4, "substrate": "bare β-Mo₂N(001)", "series": ["Ru clusters on bare β-Mo₂N(001), by the number of atoms", "Clusters of 4 atoms on bare β-Mo₂N(001), by the metal", "Clusters of 4 Ru atoms, by the substrate"], "slab": "The slab was cut from the bulk crystal, with 4 atomic layers. The lowest 2 are held at the bulk's places. Its cell has 96 atoms. In r²SCAN+rVV10 this slab is slightly lower with weak magnetic moments, which may be an artefact of the functional.", "method": "Plane-wave PAW DFT, with a dipole correction, a 3×3 k-mesh and 0.15 eV of Gaussian smearing, from which the energies are extrapolated to none. PBEsol (cutoff 510 eV) chose the structures. r²SCAN+rVV10 (510 eV) and RPBE (510 eV) relaxed those again wherever they give a value, with no wider search. All are on r²SCAN+rVV10's lattice. In the DFT code each final energy had a search for lower electronic states with collinear spins, which doesn't try every magnetic order. There is no spin–orbit, zero-point or thermal term, and no vibrations were calculated. The free atom is in each method's lowest state, which needn't be the real atom's.", "search": "The learned potentials PET-MAD-S v1.6.0 and PET-OMat-S v1.0.0 (with D3) and a third one relaxed 450 random, grown and altered starts, and any that split or came within 4.3 Å of its periodic image was dropped. PBEsol at 450 eV on a 2×2 k-mesh shifted off Γ began to relax 21 of their low structures, and went on with 9, of which 4 had the full settings. A potential also chose some of the relaxations' steps, but every structure here ends on DFT's own forces (at most 0.06 eV/Å, or 0.08 in the other relaxed methods).", "definitions": "A cluster is heaped if an atom sits on top of others, or stands over 1.2 Å above one and clearly further from the slab, so an upright one counts. Any other is called flat, and can be tilted, puckered or even three-dimensional. Either may be a saddle. One under which a bond of the slab has parted counts apart, as reacted. Reactions, alloying and defects weren't searched for. But for their difference, the energies are of the lower of flat and heaped, and a positive binding is a gain.", "known_errors": "This method missed our own marks against measurements. In r²SCAN+rVV10, dimers' binding on metals had a median error of 47% (0.09 eV; always guessing the measured median gives 34%), too strong in 6 of 14, with the right sign in 10 of 11 changes over 0.1 eV. Lone atoms' binding, nearly all on metals, had a median error of 26% (0.53 eV; always guessing the measured median gives 15%), too strong in 21 of 26, with the right sign in 48 of 62 changes over 0.1 eV. Whether the flat cluster of six is the lower gave the observed wetting in 50 of 59 pairs, and wrongly said 'wets' in 9 and 'does not wet' in 0, while guessing that metals alone are wetted gets 50. No nitride, silica or passivated face was among these. A search of twice the effort from another seed, on 25 random pairs of this sort, ended over 0.1 eV lower for 8 of 129 structures and as much higher for 1 (by at most 1.2 eV, or 11% of that one's binding against free atoms). It found 6 forms that the first hadn't, and missed 3. With a denser mesh (and a metal one layer thicker) or a wider sheet, the binding per atom of 12 clusters of four against free atoms moved by at most 0.09 eV (2%). Heaped less flat moved by at most 0.11 eV (10% of its mean size), but for one case whose new search missed the lowest heap, by 2.0 eV.", "doubts": ["Some of these results are doubtful; see the notes after them."], "energies_eV": {"heaped less flat, for the whole cluster (positive if flat is lower)": {"PBEsol": 0.73, "r²SCAN+rVV10": 0.65, "RPBE": 0.38}, "binding per atom, against lone adatoms": {"PBEsol": 0.34, "r²SCAN+rVV10": 0.29, "RPBE": 0.19}, "binding of the last atom, against a lone adatom": {"PBEsol": 0.64, "r²SCAN+rVV10": 0.71, "RPBE": 0.57}, "energy per atom over the bulk metal": {"PBEsol": 1.36, "r²SCAN+rVV10": 1.33, "RPBE": 1.28}, "binding per atom, against free atoms": {"PBEsol": 6.4, "r²SCAN+rVV10": 5.34, "RPBE": 4.7}, "binding against two clusters, of 2 and 2 atoms": {"PBEsol": 1.33, "r²SCAN+rVV10": 1.46, "RPBE": 1.29}}, "agreement_on_the_sign": {"heaped less flat, for the whole cluster (positive if flat is lower)": "all 3 methods agree", "binding per atom, against lone adatoms": "all 3 methods agree"}, "reacted_over_the_lowest_intact_in_PBEsol_eV": -1.06, "structures_in_PBEsol": {"surface_cell_ang": [[12.01, 0.0], [0.0, 12.01]], "flat": {"shape": "planar", "raised_atoms": 0, "distances_between_neighbours_ang": [2.54, 2.68, 2.77], "each_atom's_nearest_in_the_slab_ang": ["Mo 2.45, Mo 2.50, Mo 2.53, Mo 2.54", "N 1.87", "Mo 2.32, Mo 2.54", "Mo 2.36, Mo 2.51, Mo 2.70"], "heights_over_the_clean_slab's_highest_atom_but_H_ang": [0.9, 1.45, 1.39, 1.31], "largest_move_of_a_slab_atom_but_H_ang": 0.42, "bader_charge_e": -1.53, "atoms'_Hirshfeld_moments_muB": [0.0, 0.0, 0.0, 0.0], "moment_of_the_cell_muB": 0.0, "work_function_eV": 4.18, "binding_within_the_cluster_lifted_off_and_frozen_eV": 7.94, "binding_of_that_frozen_cluster_to_the_slab_eV": 17.67, "distance_to_its_periodic_image_ang": 6.6, "atoms_from_its_middle_ang": ["Ru 0.02 2.03 -0.36", "Ru -0.03 -0.45 0.19", "Ru -2.70 -0.71 0.13", "Ru 2.71 -0.86 0.04"], "nearest_slab_atoms_ang": ["N 0.02 -1.09 -1.57", "Mo -1.79 0.71 -1.47", "Mo 1.84 0.77 -1.42", "Mo 1.56 -2.37 -1.60", "Mo -1.44 3.73 -1.55", "Mo -1.70 -2.38 -1.52", "Mo 1.48 3.74 -1.53", "Mo 4.41 -2.27 -1.51", "Mo -4.52 0.59 -1.52", "Mo 4.52 0.62 -1.54", "Mo -4.49 -2.26 -1.56", "Mo 0.00 2.29 -3.30", "N 3.13 2.31 -1.27", "N -3.12 2.29 -1.39", "N 3.07 -3.92 -1.27", "N -0.02 5.28 -1.30"]}, "heaped": {"shape": "three-dimensional", "raised_atoms": 1, "distances_between_neighbours_ang": [2.36, 2.42, 2.42, 2.59, 2.59], "each_atom's_nearest_in_the_slab_ang": ["Mo 2.42, Mo 2.55, Mo 2.64", "N 1.96", "Mo 3.33", "Mo 2.42, Mo 2.55, Mo 2.64"], "heights_over_the_clean_slab's_highest_atom_but_H_ang": [1.33, 1.49, 3.0, 1.33], "largest_move_of_a_slab_atom_but_H_ang": 0.46, "bader_charge_e": -0.91, "atoms'_Hirshfeld_moments_muB": [0.0, 0.0, 0.0, 0.0], "moment_of_the_cell_muB": 0.0, "work_function_eV": 4.15, "binding_within_the_cluster_lifted_off_and_frozen_eV": 12.43, "binding_of_that_frozen_cluster_to_the_slab_eV": 12.45, "distance_to_its_periodic_image_ang": 9.4, "atoms_from_its_middle_ang": ["Ru 0.89 1.59 -0.46", "Ru 0.99 -0.99 -0.30", "Ru -0.29 0.29 1.21", "Ru -1.59 -0.89 -0.46"], "nearest_slab_atoms_ang": ["N 1.19 -1.19 -2.24", "Mo -0.34 0.34 -2.12", "Mo -3.24 0.26 -2.01", "Mo -0.26 3.24 -2.01", "Mo -0.46 -2.72 -1.99", "Mo 2.72 0.46 -1.99", "Mo -3.32 -2.61 -2.07", "Mo 2.61 3.32 -2.07", "Mo 2.65 -2.65 -2.16", "N -1.95 1.95 -1.95"]}, "reacted": {"shape": "three-dimensional", "distances_between_neighbours_ang": [2.38, 2.38, 2.4, 2.6, 2.6], "each_atom's_nearest_in_the_slab_ang": ["N 1.94", "Mo 3.37", "Mo 2.51, Mo 2.51, Mo 2.56, Mo 2.67", "N 1.94"], "heights_over_the_clean_slab's_highest_atom_but_H_ang": [1.2, 2.83, 0.96, 1.2], "slab_bonds_parted": {"Mo–N": 6}, "largest_move_of_a_slab_atom_but_H_ang": 1.84, "bader_charge_e": -0.69, "atoms'_Hirshfeld_moments_muB": [0.0, 0.0, 0.0, 0.0], "moment_of_the_cell_muB": 0.0, "work_function_eV": 4.1, "distance_to_its_periodic_image_ang": 9.4, "atoms_from_its_middle_ang": ["Ru -1.62 0.76 -0.35", "Ru -0.10 -0.11 1.28", "Ru 0.96 0.96 -0.59", "Ru 0.76 -1.62 -0.35"], "nearest_slab_atoms_ang": ["N 1.04 -3.53 -0.51", "N -3.53 1.04 -0.51", "Mo -0.63 -0.63 -2.01", "Mo -0.41 2.69 -1.78", "Mo 2.69 -0.41 -1.78", "Mo 2.54 2.54 -1.83", "Mo -0.49 -3.59 -1.76", "Mo -3.59 -0.49 -1.76", "Mo 1.01 1.01 -3.56", "Mo 2.45 -3.58 -1.82", "Mo -3.58 2.45 -1.82", "N 4.14 1.06 -1.57", "N 1.06 4.14 -1.57", "Mo 1.10 -2.10 -3.68", "Mo -2.10 1.10 -3.68"]}}, "lone_adatom": {"binding_against_the_free_atom_eV": {"PBEsol": 6.06, "r²SCAN+rVV10": 5.05, "RPBE": 4.5}, "in_PBEsol": {"each_atom's_nearest_in_the_slab_ang": ["Mo 2.39, Mo 2.57, Mo 2.57"], "heights_over_the_clean_slab's_highest_atom_but_H_ang": [1.29], "largest_move_of_a_slab_atom_but_H_ang": 0.14, "bader_charge_e": -0.5, "atoms'_Hirshfeld_moments_muB": [0.0], "moment_of_the_cell_muB": 0.0, "work_function_eV": 3.84}}, "free_atom's_unpaired_electrons": {"PBEsol": 4.0, "r²SCAN+rVV10": 4.0, "RPBE": 4.0}, "bulk_metal_cohesive_energy_eV": {"PBEsol": 7.77, "r²SCAN+rVV10": 6.67, "RPBE": 5.98}, "clean_slab_in_PBEsol": {"work_function_eV": 3.91}, "other_runs": "Those of the lone adatom, the clean slab and the other references are in this pair's record of two atoms, and each smaller cluster's in its own.", "notes_on_the_results": {"doubts": ["With 1, 2, 3 and 4 Ru a reacted structure lies lower in PBEsol, so the intact ones that the energies use are only metastable.", "The clean slab is magnetic in r²SCAN+rVV10, which may be an artefact, and the energies there include whatever of that magnetism the metal quenches."]}, "run_times": ["relaxations with a learned potential, and not DFT, 5 runs (100 atoms): 1 to 25 s each on one shared H100.", "search for a cluster's structures on the learned potential PET-MAD-S v1.6.0 (100 atoms): 575 s on 8 vCPUs (AMD EPYC).", "search for a cluster's structures on the learned potential PET-OMat-S v1.0.0 (100 atoms): 744 s on 8 vCPUs (AMD EPYC).", "PBEsol points of a first look at a cluster, in the DFT code, 7 runs (100 atoms): 123 to 337 s each on 16 vCPUs (AMD EPYC, Intel Xeon).", "PBEsol points of a first look at a cluster (first steps chosen on PET-MAD-S v1.6.0, corrected to them), in the DFT code, 5 runs (100 atoms): 150 to 286 s each on 16 vCPUs (AMD EPYC, Intel Xeon).", "PBEsol points of a first look at a cluster (first steps chosen on PET-OMat-S v1.0.0, corrected to them), in the DFT code, 9 runs (100 atoms): 123 to 498 s each on 16 vCPUs (AMD EPYC, Intel Xeon).", "PBEsol points that relax a cluster (first steps chosen on PET-OMat-S v1.0.0, corrected to them), in the DFT code, 6 runs (100 atoms): 57 to 537 s each on 8 vCPUs (AMD EPYC, Intel Xeon).", "PBEsol points that relax a cluster, in the DFT code, 2 runs (100 atoms): 307 to 417 s each on 8 vCPUs (AMD EPYC).", "PBEsol points that relax a cluster (first steps chosen on PET-MAD-S v1.6.0, corrected to them), in the DFT code (100 atoms): 127 s on 8 vCPUs (AMD EPYC).", "PBEsol points that relax a cluster, with the search for lower states (first steps chosen on PET-OMat-S v1.0.0, corrected to them), in the DFT code, 3 runs (100 atoms): 356 to 505 s each on 32 vCPUs (AMD EPYC, Intel Xeon).", "PBEsol points that relax a cluster, with the search for lower states (first steps chosen on PET-MAD-S v1.6.0, corrected to them), in the DFT code (100 atoms): 479 s on 32 vCPUs (AMD EPYC).", "r²SCAN+rVV10 points that relax a cluster, with the search for lower states (first steps chosen on PET-OMat-S v1.0.0, corrected to them), in the DFT code (100 atoms): 964 s on 32 vCPUs (AMD EPYC).", "RPBE points that relax a cluster, with the search for lower states (first steps chosen on PET-OMat-S v1.0.0, corrected to them), in the DFT code (100 atoms): 596 s on 32 vCPUs (AMD EPYC).", "PBEsol single points of a cluster lifted off its slab, with the search for lower states, in the DFT code, 2 runs (4 atoms): 159 to 210 s each on 8 vCPUs (AMD EPYC, Intel Xeon).", "r²SCAN+rVV10 points that relax a cluster, with the search for lower states (first steps chosen on PET-MAD-S v1.6.0, corrected to them), in the DFT code (100 atoms): 933 s on 32 vCPUs (AMD EPYC).", "RPBE points that relax a cluster, with the search for lower states (first steps chosen on PET-MAD-S v1.6.0, corrected to them), in the DFT code (100 atoms): 477 s on 32 vCPUs (AMD EPYC)."]}